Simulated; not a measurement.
{"property": "nucleation of a metal on a surface: a small cluster, flat against heaped", "metal": "Ti", "atoms": 4, "substrate": "bare rutile TiO₂(110)", "series": ["Ti clusters on bare rutile TiO₂(110), by the number of atoms", "Clusters of 4 atoms on bare rutile TiO₂(110), by the metal", "Clusters of 4 Ti atoms, by the substrate"], "slab": "The slab was cut from the bulk crystal, with 3 trilayers, of which the lowest is held. Its back has split water, which stands in for the crystal below. Its cell has 126 atoms. Binding on this face swings with the number of layers. The slab's highest filled level lies in its lower half, about 0.3 eV inside the upper half's gap.", "method": "Plane-wave PAW DFT, with a dipole correction, a 2×2 k-mesh and 0.03 eV of Gaussian smearing, from which the energies are extrapolated to none. r²SCAN+rVV10 (cutoff 570 eV) chose the structures. PBEsol (510 eV) and rev-vdW-DF2 (510 eV) relaxed those again wherever they give a value, with no wider search. All are on r²SCAN+rVV10's lattice. HSE06+D3(BJ) (510 eV) gives single points on r²SCAN+rVV10's structures. In the DFT code each final energy had a search for lower electronic states with collinear spins, which doesn't try every magnetic order. There is no spin–orbit, zero-point or thermal term, and no vibrations were calculated. The free atom is in each method's lowest state, which needn't be the real atom's.", "search": "The learned potentials PET-MAD-S v1.6.0 and PET-OMat-S v1.0.0 (with D3) and a third one relaxed 450 random, grown and altered starts, and any that split or came within 4.3 Å of its periodic image was dropped. r²SCAN+rVV10 at 450 eV on a 1×1 k-mesh shifted off Γ began to relax 21 of their low structures, and went on with 6, of which 3 had the full settings. A potential also chose some of the relaxations' steps, but every structure here ends on DFT's own forces (at most 0.06 eV/Å, or 0.08 in the other relaxed methods).", "definitions": "A cluster is heaped if an atom sits on top of others, or stands over 1.2 Å above one and clearly further from the slab, so an upright one counts. Any other is called flat, and can be tilted, puckered or even three-dimensional. Either may be a saddle. One under which a bond of the slab has parted counts apart, as reacted. Reactions, alloying and defects weren't searched for. But for their difference, the energies are of the lower of flat and heaped, and a positive binding is a gain.", "known_errors": "This method missed our own marks against measurements. In r²SCAN+rVV10, dimers' binding on metals had a median error of 47% (0.09 eV; always guessing the measured median gives 34%), too strong in 6 of 14, with the right sign in 10 of 11 changes over 0.1 eV. Lone atoms' binding, nearly all on metals, had a median error of 26% (0.53 eV; always guessing the measured median gives 15%), too strong in 21 of 26, with the right sign in 48 of 62 changes over 0.1 eV. Whether the flat cluster of six is the lower gave the observed wetting in 50 of 59 pairs, and wrongly said 'wets' in 9 and 'does not wet' in 0, while guessing that metals alone are wetted gets 50. No nitride, silica or passivated face was among these. A search of twice the effort from another seed, on 25 random pairs of this sort, ended over 0.1 eV lower for 8 of 129 structures and as much higher for 1 (by at most 1.2 eV, or 11% of that one's binding against free atoms). It found 6 forms that the first hadn't, and missed 3. With a denser mesh (and a metal one layer thicker) or a wider sheet, the binding per atom of 12 clusters of four against free atoms moved by at most 0.09 eV (2%). Heaped less flat moved by at most 0.11 eV (10% of its mean size), but for one case whose new search missed the lowest heap, by 2.0 eV.", "doubts": ["Some of these results are doubtful; see the notes after them."], "energies_eV": {"heaped less flat, for the whole cluster (positive if flat is lower)": {"r²SCAN+rVV10": 2.12, "PBEsol": 2.12, "HSE06+D3(BJ)": 2.28}, "binding per atom, against lone adatoms": {"r²SCAN+rVV10": -0.29, "PBEsol": -0.37, "HSE06+D3(BJ)": -0.1}, "binding of the last atom, against a lone adatom": {"r²SCAN+rVV10": -0.08}, "energy per atom over the bulk metal": {"r²SCAN+rVV10": -0.08, "PBEsol": 0.03}, "binding per atom, against free atoms": {"r²SCAN+rVV10": 4.95, "PBEsol": 5.79, "HSE06+D3(BJ)": 4.6}, "binding against two clusters, of 2 and 2 atoms": {"r²SCAN+rVV10": -0.29, "HSE06+D3(BJ)": -0.05}}, "agreement_on_the_sign": {"heaped less flat, for the whole cluster (positive if flat is lower)": "all 3 methods agree", "binding per atom, against lone adatoms": "all 3 methods agree"}, "changes_of_form": ["In rev-vdW-DF2 the flat cluster reacted with the surface.", "The methods' values for the flat cluster are of unlike magnetic states, whose atoms' moments sum to 4.3 μB in r²SCAN+rVV10, 3.2 μB in PBEsol, 0.2 μB in rev-vdW-DF2 and 5.2 μB in HSE06+D3(BJ)."], "reacted_over_the_lowest_intact_in_r²SCAN+rVV10_eV": -1.17, "structures_in_r²SCAN+rVV10": {"surface_cell_ang": [[10.97, 0.0], [3.31, 10.46]], "flat": {"shape": "planar", "raised_atoms": 0, "distances_between_neighbours_ang": [3.06, 3.06, 3.08, 3.08], "each_atom's_nearest_in_the_slab_ang": ["O 1.96, O 1.99, O 2.01", "O 1.96, O 1.99, O 2.02", "O 1.96, O 1.99, O 2.01", "O 1.96, O 1.99, O 2.02"], "heights_over_the_clean_slab's_highest_atom_but_H_ang": [0.59, 0.59, 0.59, 0.59], "largest_move_of_a_slab_atom_but_H_ang": 0.49, "bader_charge_e": 4.83, "atoms'_Hirshfeld_moments_muB": [1.1, 1.1, 1.1, 1.1], "moment_of_the_cell_muB": 5.1, "work_function_eV": 3.19, "binding_within_the_cluster_lifted_off_and_frozen_eV": 4.19, "binding_of_that_frozen_cluster_to_the_slab_eV": 15.62, "distance_to_its_periodic_image_ang": 6.7, "atoms_from_its_middle_ang": ["Ti 0.33 2.15 0.00", "Ti -2.15 0.34 0.00", "Ti 2.14 -0.34 0.00", "Ti -0.32 -2.15 0.00"], "nearest_slab_atoms_ang": ["O -1.99 0.16 -1.94", "O -0.45 -1.95 -1.95", "O 0.45 1.94 -1.95", "O 1.99 -0.15 -1.95", "O -4.04 0.71 -0.48", "O -0.54 -4.07 -0.48", "O 4.05 -0.69 -0.49", "O 0.56 4.07 -0.49", "O 1.64 -2.23 -0.45", "O -1.64 2.24 -0.45", "Ti -0.73 3.59 -1.99", "Ti 3.20 -1.78 -1.99", "Ti -3.20 1.79 -1.99", "Ti 0.74 -3.59 -1.99", "Ti 0.00 0.00 -1.92", "Ti 2.48 1.82 -1.91", "Ti -2.49 -1.82 -1.92"]}, "heaped": {"shape": "three-dimensional", "raised_atoms": 1, "distances_between_neighbours_ang": [2.61, 2.61, 2.62, 2.77, 3.48, 3.49], "each_atom's_nearest_in_the_slab_ang": ["O 3.48", "O 1.90, O 1.97, O 1.99", "O 1.90, O 1.97, O 1.99", "O 1.91, O 2.02, O 2.02"], "heights_over_the_clean_slab's_highest_atom_but_H_ang": [2.47, 0.79, 0.79, 0.52], "largest_move_of_a_slab_atom_but_H_ang": 0.45, "bader_charge_e": 3.59, "atoms'_Hirshfeld_moments_muB": [1.6, 0.1, 0.1, 0.9], "moment_of_the_cell_muB": 7.0, "work_function_eV": 3.15, "binding_within_the_cluster_lifted_off_and_frozen_eV": 5.76, "binding_of_that_frozen_cluster_to_the_slab_eV": 11.92, "distance_to_its_periodic_image_ang": 8.2, "atoms_from_its_middle_ang": ["Ti -0.17 0.23 1.33", "Ti -0.43 -1.75 -0.35", "Ti 1.80 -0.12 -0.35", "Ti -1.20 1.64 -0.62"], "nearest_slab_atoms_ang": ["O 1.35 -1.84 -1.02", "O -2.30 3.14 -1.02", "O -0.94 -1.38 -2.22", "O 1.60 0.48 -2.22", "O -0.82 -3.58 -1.04", "O 3.66 -0.30 -1.04", "O -2.27 0.75 -2.09", "O -0.03 2.40 -2.09", "Ti -0.29 0.39 -2.60", "Ti 2.87 -1.24 -2.58", "Ti 0.31 -3.11 -2.59", "Ti -1.16 4.15 -2.32", "Ti -3.61 2.36 -2.32"]}, "reacted": {"shape": "three-dimensional", "distances_between_neighbours_ang": [2.8, 2.84, 2.87, 2.98, 3.51], "each_atom's_nearest_in_the_slab_ang": ["O 1.97, O 1.98, O 2.14, O 2.14, O 2.15", "O 1.91, O 1.91, O 2.02", "O 1.82, O 1.96, O 2.01", "O 1.84, O 1.85, O 1.91"], "heights_over_the_clean_slab's_highest_atom_but_H_ang": [-1.0, 0.59, 0.76, 0.78], "slab_bonds_parted": {"O–Ti": 5}, "largest_move_of_a_slab_atom_but_H_ang": 2.27, "bader_charge_e": 5.76, "atoms'_Hirshfeld_moments_muB": [0.4, 0.8, 0.5, -0.1], "moment_of_the_cell_muB": 5.5, "work_function_eV": 3.67, "distance_to_its_periodic_image_ang": 6.6, "atoms_from_its_middle_ang": ["Ti -0.58 0.01 -1.28", "Ti -0.53 2.53 0.31", "Ti 1.58 -0.28 0.48", "Ti -0.47 -2.25 0.49"], "nearest_slab_atoms_ang": ["O 0.86 -1.55 1.57", "O -1.77 -1.29 -0.38", "O -2.39 2.66 -0.09", "O -1.00 -3.93 -0.26", "O 0.00 4.32 -0.10", "O 3.40 -0.61 -0.18", "O 1.39 0.13 -1.48", "O -0.37 2.10 -1.65", "O -2.61 0.53 -1.74", "O -0.56 0.01 -3.43", "Ti -1.47 3.97 -1.49", "Ti -1.69 1.55 -3.16", "Ti 0.13 -3.59 -1.82", "Ti 2.55 -1.51 -1.79", "Ti 1.71 2.11 -1.64", "Ti -3.27 -1.45 -1.65", "O 1.20 -2.38 -2.80"]}}, "states_in_HSE06+D3(BJ)": {"flat": {"moment_of_the_cell_muB": 6.0, "work_function_eV": 3.27}, "heaped": {"moment_of_the_cell_muB": 8.0, "highest_filled_and_lowest_empty_level_on_the_mesh_from_the_vacuum_eV": [-3.4, -3.26]}, "clean slab": {"band_edges_from_the_vacuum_on_a_2x2_mesh_through_Gamma_eV": [-8.27, -4.88]}, "D3's_part_of_heaped_less_flat_which_can_jump_with_coordination_eV": 0.37}, "lone_adatom": {"binding_against_the_free_atom_eV": {"r²SCAN+rVV10": 5.24, "PBEsol": 6.17, "rev-vdW-DF2": 5.77, "HSE06+D3(BJ)": 4.7}, "in_r²SCAN+rVV10": {"each_atom's_nearest_in_the_slab_ang": ["O 1.78, O 1.78, O 1.84"], "heights_over_the_clean_slab's_highest_atom_but_H_ang": [0.7], "largest_move_of_a_slab_atom_but_H_ang": 0.55, "bader_charge_e": 1.77, "atoms'_Hirshfeld_moments_muB": [0.8], "moment_of_the_cell_muB": 2.9, "work_function_eV": 4.08}}, "free_atom's_unpaired_electrons": {"r²SCAN+rVV10": 4.0, "PBEsol": 4.0, "rev-vdW-DF2": 3.5, "HSE06+D3(BJ)": 2.0}, "bulk_metal_cohesive_energy_eV": {"r²SCAN+rVV10": 4.88, "PBEsol": 5.82, "rev-vdW-DF2": 5.38}, "clean_slab_in_r²SCAN+rVV10": {"band_edges_from_the_vacuum_on_a_2x2_mesh_through_Gamma_eV": [-7.53, -5.3]}, "other_runs": "Those of the lone adatom, the clean slab and the other references are in this pair's record of two atoms, and each smaller cluster's in its own.", "notes_on_the_results": {"doubts": ["The lone adatom is only metastable. A separate search found one that stretches or opens a bond of the surface, and is more strongly bound by 0.87 eV in r²SCAN+rVV10 (14% of its binding).", "With 4 Ti a learned potential gave a lower structure that came too near its periodic image, such as an endless chain, so a larger cell may hold a lower and longer shape.", "With 2, 3 and 4 Ti a reacted structure lies lower in r²SCAN+rVV10, so the intact ones that the energies use are only metastable.", "The program questioned the state or energy of the lone adatom in HSE06+D3(BJ) (excitonic_instability), the flat cluster in HSE06+D3(BJ) (excitonic_instability, small_band_overlap) and the heaped cluster in HSE06+D3(BJ) (unconfirmed_state)."]}, "run_times": ["relaxations with a learned potential, and not DFT, 5 runs (130 atoms): 1 to 35 s each on one shared H100.", "search for a cluster's structures on the learned potential PET-MAD-S v1.6.0 (130 atoms): 1,368 s on 8 vCPUs (AMD EPYC).", "search for a cluster's structures on the learned potential PET-OMat-S v1.0.0 (130 atoms): 1,206 s on 8 vCPUs (AMD EPYC).", "r²SCAN+rVV10 points of a first look at a cluster, in the DFT code, 8 runs (130 atoms): 203 to 805 s each on 8 vCPUs (AMD EPYC, Intel Xeon).", "r²SCAN+rVV10 points of a first look at a cluster (first steps chosen on PET-MAD-S v1.6.0, corrected to them), in the DFT code, 7 runs (130 atoms): 243 to 484 s each on 8 vCPUs (AMD EPYC, Intel Xeon).", "r²SCAN+rVV10 points of a first look at a cluster (first steps chosen on PET-OMat-S v1.0.0, corrected to them), in the DFT code, 6 runs (130 atoms): 204 to 449 s each on 8 vCPUs (AMD EPYC).", "r²SCAN+rVV10 points that relax a cluster, in the DFT code, 4 runs (130 atoms): 563 to 1,646 s each on 8 vCPUs (AMD EPYC, Intel Xeon).", "r²SCAN+rVV10 points that relax a cluster (first steps chosen on PET-MAD-S v1.6.0, corrected to them), in the DFT code (130 atoms): 785 s on 8 vCPUs (Intel Xeon).", "r²SCAN+rVV10 points that relax a cluster (first steps chosen on PET-OMat-S v1.0.0, corrected to them), in the DFT code (130 atoms): 849 s on 8 vCPUs (Intel Xeon).", "r²SCAN+rVV10 points that relax a cluster, with the search for lower states, in the DFT code (130 atoms): 2,791 s on 16 vCPUs (Intel Xeon).", "r²SCAN+rVV10 points that relax a cluster, with the search for lower states (first steps chosen on PET-MAD-S v1.6.0, corrected to them), in the DFT code (130 atoms): 1,088 s on 16 vCPUs (Intel Xeon).", "r²SCAN+rVV10 points that relax a cluster, with the search for lower states (first steps chosen on PET-OMat-S v1.0.0, corrected to them), in the DFT code (130 atoms): 2,201 s on 16 vCPUs (Intel Xeon).", "PBEsol points that relax a cluster, with the search for lower states, in the DFT code (130 atoms): 997 s on 16 vCPUs (Intel Xeon).", "rev-vdW-DF2 points that relax a cluster, with the search for lower states, in the DFT code, 2 runs (130 atoms): 582 to 2,439 s each on 16 vCPUs (AMD EPYC, Intel Xeon).", "HSE06+D3(BJ) single point of a cluster on its slab, with the search for lower states, in the DFT code, 2 runs (130 atoms): 379 to 449 s each on one H100.", "r²SCAN+rVV10 single points of a cluster lifted off its slab, with the search for lower states, in the DFT code, 2 runs (4 atoms): 1,047 to 1,582 s each on 8 vCPUs (AMD EPYC, AMD EPYC 9755).", "PBEsol points that relax a cluster, with the search for lower states (first steps chosen on PET-MAD-S v1.6.0, corrected to them), in the DFT code (130 atoms): 1,807 s on 16 vCPUs (Intel Xeon).", "rev-vdW-DF2 points that relax a cluster, with the search for lower states (first steps chosen on PET-MAD-S v1.6.0, corrected to them), in the DFT code (130 atoms): 1,138 s on 16 vCPUs (Intel Xeon)."]}